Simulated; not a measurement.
{"formula": "Ba3Sr2Ti5O15", "space_group": "C2/m", "property": "relaxed structure and ground state", "method": {"name": "LDA", "program": "dft", "in_general": "The crystal is relaxed with density functional theory in a plane-wave PAW code, using LDA, the local density approximation, with spin. DFT starts from a learned potential's guess (PET-MAD or PET-OMat) where that lies near the starting structure, and from the starting structure too where the guess goes far. A few collinear magnetic orders are tried wherever a moment survives, and the relaxation keeps the starting symmetry unless such an order lowers it. All this is at 0 K, for perfectly ordered crystals, without zero-point energy, spin–orbit coupling, a Hubbard U or long-range dispersion forces.", "caveats": ["Its PAW files were made for PBE, and in tests two programs' LDA formation energies typically differed by 0.01 eV per atom, and by 0.02 in oxides.", "The real crystal has Ba and Sr at random. This is an ordered model of it, in a supercell of five formula units, which isn't cubic."]}, "structure": {"cell": {"a": 16.549, "b": 5.521, "c": 6.763, "beta": 105.8}, "sites": [["Ba", "2a", 0, 0, 0], ["Ba", "4i", 0.4001, 0, 0.6012], ["Sr", "4i", 0.1998, 0, 0.801], ["Ti", "2c", 0, 0, 0.5], ["Ti", "4i", 0.201, 0, 0.2999], ["Ti", "4i", 0.398, 0, 0.0995], ["O", "2b", 0, 0.5, 0], ["O", "4f", 0.25, 0.25, 0.5], ["O", "4i", 0.1005, 0, 0.3996], ["O", "4i", 0.2994, 0, 0.1989], ["O", "8j", 0.0522, 0.2476, 0.7003], ["O", "8j", 0.1532, 0.2503, 0.0973]], "relaxed_in": "LDA", "starting_structure": "a guess, made by putting Sr on some of the Ba sites of a supercell of BaTiO3", "before_relaxation": {"space_group": "C2/m", "cell": {"a": 16.793, "b": 5.598, "c": 6.856, "beta": 105.79}, "sites": [["Ba", "2a", 0, 0, 0], ["Ba", "4i", 0.4, 0, 0.6], ["Sr", "4i", 0.2, 0, 0.8], ["Ti", "2c", 0, 0, 0.5], ["Ti", "4i", 0.2, 0, 0.3], ["Ti", "4i", 0.4, 0, 0.1], ["O", "2b", 0, 0.5, 0], ["O", "4f", 0.25, 0.25, 0.5], ["O", "4i", 0.1, 0, 0.4], ["O", "4i", 0.3, 0, 0.2], ["O", "8j", 0.05, 0.25, 0.7], ["O", "8j", 0.15, 0.25, 0.1]]}}, "values": {"volume_Å3_per_atom": 11.89, "density_g_per_cm3": 5.96, "formation_energy_eV_per_atom": -3.518, "band_gap_eV": 1.83, "least_direct_gap_eV": 1.96, "magnetic_order": "none"}, "notes_on_the_results": {"notes": ["Relaxed Ba₃Sr₂Ti₅O₁₅: space group C2/m, 25 atoms in the primitive cell, 11.89 Å³ per atom, 5.96 g/cm³", "Neighbours: Ba1 and Ba2 have 12 O at 2.75 to 2.80 Å [BaO₁₂ cuboctahedron]. Sr has 12 O at 2.71 to 2.77 Å [SrO₁₂ cuboctahedron]. Ti1, Ti2 and Ti3 have 6 O at 1.93 to 1.98 Å [TiO₆ octahedron]. O1 has 2 Ti at 1.98 Å (180° apart) and 4 Ba (2 at 2.75 and 2 at 2.76 Å). O2 and O6 have 2 Ti at 1.94 to 1.96 Å (178 to 180° apart), 2 Ba at 2.76 to 2.80 Å and 2 Sr at 2.71 to 2.77 Å. O3 and O5 have 2 Ti at 1.95 to 1.96 Å (179 to 180° apart), 3 Ba at 2.76 to 2.80 Å and 1 Sr at 2.72 to 2.76 Å. O4 has 2 Ti at 1.93 Å (180° apart), 3 Sr (1 at 2.75 and 2 at 2.76 Å) and 1 Ba at 2.78 Å. The shortest Sr–Ti distance is 3.35 Å, Ba–Ti 3.37 Å, Ti–Ti 3.86 Å, Ba–Sr 3.89 Å, Sr–Sr 3.90 Å and Ba–Ba 3.90 Å.", "Formation energy: −3.518 eV per atom, from bcc Ba (space group Im-3m), fcc Sr (space group Fm-3m), ω-Ti (space group P6/mmm; LDA puts this form 24 meV per atom lower than hcp Ti) and O₂ molecules.", "Magnetism: no moments survive from a start with parallel spins.", "Band gap (LDA): 1.83 eV, indirect, from the zone-boundary point k = (1, 0, −0.5) to Γ. The least direct gap is 1.96 eV, at a point near k = (0.08, 0.05, 0.11). Here k is in the reciprocal axes of the conventional cell."]}, "run_times": {"this_calculation": ["The learned potential PET-MAD, first guess at the structure, which DFT may not use (25 atoms): 16 s on 4 vCPUs (AMD EPYC).", "LDA single point (25 atoms, 36 k-points, spin-polarised): 23 s on 4 vCPUs (Intel Xeon).", "LDA single point (25 atoms, 147 k-points): 12 s on 16 vCPUs (AMD EPYC).", "LDA relaxation (25 atoms, 36 k-points, 5 steps): 6 s on 16 vCPUs (AMD EPYC).", "LDA single point with band energies, 2 runs (25 atoms, 36 k-points): 7 s (bands at 58 k-points) and 14 s (bands at 86 k-points) on 16 vCPUs (AMD EPYC).", "LDA single point with band energies, 3 runs (25 atoms, 36 k-points): from 17 s (bands at 25 k-points) to 19 s (bands at 30 k-points) on 4 vCPUs (Intel Xeon), summing to 53 s.", "Together these used 17 vCPU-minutes."]}}